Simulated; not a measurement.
{"reaction": "YCl3 + Al(N(CH3)2)3 → Y(N(CH3)2)Cl2 + Al(N(CH3)2)2Cl", "what": "Exchange of ligands in the gas: Cl on Y changes places with N(CH3)2 on the Al of Al(N(CH3)2)3.", "about": "One reaction of two uncharged molecules in the gas. The first is a precursor for atomic layer or chemical vapour deposition, a fragment of one or the product of its earlier exchanges, and the other a co-reactant, etchant, by-product or radical that it may meet. Such reactions run where doses overlap, and are only analogues of those on a surface. The reaction was listed by rule, so the same pair may react faster in another way, and its molecules may never have been made. Each is taken as a monomer, though some, such as BH3 and many of Al's, dimerise. Formulas show which atoms are joined, and no multiple bonds.", "method": {"program": "PySCF 2.15.1, in Gaussian basis sets with density fitting. Elements beyond Kr have scalar-relativistic core potentials, and lighter ones no relativity.", "search": "The learned potential OrbMol-v2 searched each molecule's shapes, conformers and spins. It sought the path from random guesses with the bonds half made, and by drawing the free molecules together, and followed each saddle down on both sides. Isomers of one complex are taken to interconvert freely.", "structures": "The lowest few forms of each molecule and the lowest path's saddles were relaxed in ωB97X-D3(BJ), in def2-TZVP with def2-SVP on C and H. So were that path's intermediates, and the reactants' complex and the deepest one where the potential binds them by over 34 kJ/mol, in one whole spin. That functional also gave the harmonic vibrations (by finite differences), the dipoles, the Mayer bond orders and the Hirshfeld charges, whose free atoms are spherical, spin-restricted Hartree–Fock ones.", "energies": "Single points on those structures in def2-TZVPD, with no counterpoise correction. ωB97M-V is the main method, and each molecule has the spin that is lowest in it. Open shells are unrestricted, and so is a singlet saddle, pair's complex or molecule with a partly filled d shell, where ωB97X-D3(BJ) finds that lower. Those states were tested for stability only in that functional, from which the others start. The d⁰ molecules of Cr, Ru and Os were tested too, unless a doubt says otherwise, but are taken as open shells only where all four functionals prefer that by 8 kJ/mol or more, since exact exchange favours it. Other singlet molecules are restricted and untested. r²SCAN has no exact exchange, and usually puts barriers too low. Spin–orbit coupling is left out, but for the levels of free O, OH and halogen atoms, which are from separate first-order PBE0 runs in our DFT code.", "thermal_terms": "Ideal gases at 1 bar, of rigid rotors with unscaled harmonic vibrations, each in one conformer. The entropy of modes under about 100 cm⁻¹ is damped by Grimme's formula. All the methods share these terms.", "rates": "Transition-state theory from the free reactants over each saddle, with Eckart's tunnelling. That is in series with their meeting, as hard spheres 5 Å across, and with the products' parting, by detailed balance with such a meeting (or for a single product, with its falling apart at kT/h). They're forward rates, in the limit of high pressure, with any complex in a steady state. An error of 10 kJ/mol changes one eightfold at 300 °C. The shared entropies' error can be tenfold too, and isn't in the spread."}, "known_errors": ["Against measurements on small molecules, ωB97M-V missed three of our five marks. Its reaction enthalpies are off by 7 kJ/mol on average (8%) in 27 cases with no transition metal, which passed, and by 20 (24%) in 14 with one, which missed. Its 16 rates of abstraction are off threefold on average, which passed. Its 12 other rates are off twentyfold, and their changes between like cases by 106%, which missed. The worst are its only two of transition metals: Ti(NMe2)4 with NH3 is ten million times too slow, for no known reason, and Fe(CO)4 with H2, which changes spin, 20,000 times too fast. Its 20 activation energies are off by 7 kJ/mol (42%), which missed. In that order CCSD(T), which lacks that Ti case, is off by 6%, 16%, elevenfold, eightfold and 21%. Four more cases have no calculated rate. Nearly all the rates are of silanes and germanes, and none is of Mo, W, Ru, Rh or Ir, nor of an exchange between centres, a silylation, an addition to an oxo or a transfer of O.", "In 47 random cases with a rate, most of them small, a separate search from other random starts gave one over ten times higher in 1 (2%), by 300,000 times, and over ten times lower in 2.", "DFT refines only the potential's lowest saddle for a stage, unless that fails. "], "molecules": {"YCl3": {"spin": "singlet", "reacting_bonds": ["Y–Cl 2.43 Å, order 1.02"], "charges_e": ["Y +0.87"], "dipole_D": 0.06, "symmetry_number": 6}, "Al(N(CH3)2)3": {"spin": "singlet", "reacting_bonds": ["Al–N 1.78 Å, order 1.11"], "charges_e": ["Al +0.58"], "dipole_D": 0.0, "symmetry_number": 6}, "Y(N(CH3)2)Cl2": {"spin": "singlet", "reacting_bonds": ["Y–N 2.09 Å, order 1.00"], "charges_e": ["Y +0.85"], "dipole_D": 3.07, "symmetry_number": 2}, "Al(N(CH3)2)2Cl": {"spin": "singlet", "reacting_bonds": ["Al–Cl 2.10 Å, order 1.13"], "charges_e": ["Al +0.57"], "dipole_D": 2.26, "symmetry_number": 2}}, "reaction_enthalpy_at_298_K_kJ_mol": {"ωB97M-V": 26.9, "PW6B95-D3(BJ)": 24.3, "PBE0-D3(BJ)": 20.8, "r²SCAN-D4": 23.1, "range": "6.1 kJ/mol, 26% of their mean size", "signs": "agree"}, "of_which_zero_point_kJ_mol": -0.9, "reaction_entropy_at_298_K_J_mol_K": 25.2, "ωB97M-V_reaction_free_energy_at_1_bar_kJ_mol": {"100 °C": 17.8, "200 °C": 15.6, "300 °C": 13.4, "400 °C": 11.3}, "paths": [{"whole_spin": "singlet", "tries": 88, "path": "The lowest found. A lower one may exist.", "stages": [{"no_barrier": "On the potential the free reactants can fall together into the products' complex with no barrier. ωB97X-D3(BJ) single points at 23 places on that approach, from +4 to -289 kJ/mol over those molecules in their lowest spins, show none over 4 kJ/mol, though one between two of them wouldn't show, and that functional and basis tend to bind more than ωB97M-V does."}], "lowest_complexes_found": [{"what": "the products' complex", "enthalpy_over_the_free_reactants_at_298_K_kJ_mol": {"ωB97M-V": -229.6, "PW6B95-D3(BJ)": -229.4, "PBE0-D3(BJ)": -233.4, "r²SCAN-D4": -224.6, "range": "8.8 kJ/mol, 4% of their mean size", "signs": "agree"}, "entropy_at_298_K_J_mol_K": -184.6, "parting": ["Y–Cl 4.72 Å, order 0.00", "Al–N 1.94 Å, order 0.64"], "forming": ["Y–N 2.30 Å, order 0.52", "Al–Cl 2.13 Å, order 1.17"], "other_bonds_between_the_two": ["Y–N 2.30 Å, order 0.52"], "charge_on_the_first_reactants_atoms_e": -0.2}]}], "rates": {"no_saddle": "The methods enter only by the reaction's free energy, so their agreement says nothing of the rate's error.", "°C": [100, 200, 300, 400], "log10_rate_constant_cm3_per_molecule_and_s": {"ωB97M-V": [-12.1, -11.3, -10.8, -10.4], "PW6B95-D3(BJ)": [-11.7, -11.0, -10.6, -10.3], "PBE0-D3(BJ)": [-11.3, -10.7, -10.3, -10.0], "r²SCAN-D4": [-11.6, -10.9, -10.5, -10.2], "range": [0.8, 0.6, 0.5, 0.4]}, "ωB97M-V_log10_chance_per_collision": [-2.5, -1.7, -1.2, -0.9], "ωB97M-V_limited_at_300_°C_by": "the products' parting, so this is only a ceiling, and the need to line up can make the real rate far lower"}, "doubts": ["Some of these results are doubtful; see the notes after them."], "notes_on_the_results": {"doubts": ["At 100 °C and 1 bar a complex's free energy in ωB97M-V is 160 kJ/mol under both the free reactants' and the products'. So once collisions have cooled it the pair can be held there, and the products may come far more slowly than this rate, which counts only free reactants."]}, "run_times": ["search over shapes, conformers and spins, with the learned potential OrbMol-v2, 3 runs (4 to 20 atoms): 12 to 57 s each on 4 vCPUs (AMD EPYC).", "ωB97X-D3(BJ) relaxations and vibrations, and single points in four functionals, in PySCF, 3 runs (4 to 20 atoms): 78 to 1,005 s each on 8 vCPUs (AMD EPYC).", "search over shapes, conformers and spins, with the learned potential OrbMol-v2 (28 atoms): 123 s on 16 vCPUs (AMD EPYC).", "ωB97X-D3(BJ) relaxations and vibrations, and single points in four functionals, in PySCF (28 atoms): 1,302 s on 16 vCPUs (AMD EPYC).", "search for a reaction's path, with the learned potential OrbMol-v2 (32 atoms): 1,354 s on 16 vCPUs (Intel Xeon).", "ωB97X-D3(BJ) single points along a path, in PySCF (32 atoms): 1,125 s on 32 vCPUs (AMD EPYC).", "ωB97X-D3(BJ) relaxation of a complex, its vibrations, and single points in four functionals, in PySCF (32 atoms): 6,427 s on 32 vCPUs (AMD EPYC)."]}